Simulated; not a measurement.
{"formula": "BaHf2F10", "space_group": "C2/c", "property": "orbital make-up of the electronic states", "method": {"name": "r²SCAN, with Löwdin's projections of the states", "program": "our DFT code", "known_error": "In our tests on 61 crystals, our DFT code and VASP agreed within 0.05 eV on a centre and 1 point on a share nine times in ten, but another choice of orbitals often changes a share by 10 to 60% of itself, and typically moves a centre by 0.1 eV, or by 0.3 for an early metal's d and 0.7 for a metal's p."}, "notes": ["Our DFT code projects the states on free atoms' orbitals, made orthogonal by Löwdin's method, and our own script averages over energy, so counts and shares are approximate.", "A shell's centre is the mean energy of the middle 80% of its filled states, over all its element's atoms, and its marks are the means around their 10% and 90% points. Its count includes its share of the bonds, so a formally empty shell has one too.", "What a shell has below the lowest energy that is counted, as in the 2s bands of N, O and F, is left out, so its count can be short.", "Energies are from the valence-band top, and states are counted down to −12 eV, or −17 for Ba 5p. A shell may have gaps between its marks, so its centre is a mean and needn't be a level. Weight in a distant band can pull a mark far out, and the centre too.", "The shares of the highest filled and the lowest empty state are means over any states that are degenerate with them. Those within 0.3 eV can differ, since a flatter band nearby can outweigh that state.", "The rest of the states lies in shells that aren't named, such as most elements' outer s, or in no orbital, as between the atoms. Most metals' empty p shells aren't projected on, so their neighbours' counts and shares take in part of that weight.", "The empty d shell of Ba is projected on for the shares, and not for the counts.", "The d shell of Ba is wide enough to take in part of the neighbours' states, so its weight in the filled states can be too high.", "These states are calculated without spin–orbit coupling, which would split Ba 5p and Hf 5d.", "The remaining notes are on the crystal's structure and ground state.", "The gap of a halide in r²SCAN is typically 25 to 35% too narrow, by our tests."], "values": {"filled_shells": {"Ba 5p": {"electrons_per_atom": 6.0, "centre_eV": -8.15, "lower_mark_eV": -8.2, "upper_mark_eV": -7.1}, "Hf 5d": {"electrons_per_atom": 1.4, "centre_eV": -2.73, "lower_mark_eV": -3.8, "upper_mark_eV": -1.4}, "F 2p": {"electrons_per_atom": 5.6, "centre_eV": -1.56, "lower_mark_eV": -3.4, "upper_mark_eV": -0.3}}, "shares_within_0.3_eV_of_the_valence_band_top_percent": {"F 2p": 98, "Ba 5d": 1, "the rest": 1}, "shares_within_0.3_eV_of_the_conduction_band_bottom_percent": {"Hf 5d": 85, "F 2p": 11, "Ba 5d": 1, "the rest": 3}, "shares_of_the_highest_filled_state_percent": {"F 2p": 97, "the rest": 2}, "shares_of_the_lowest_empty_state_percent": {"Hf 5d": 86, "F 2p": 9, "Ba 5d": 3, "the rest": 2}}, "structure": {"cell": {"a": 6.039, "b": 15.633, "c": 8.733, "beta": 106.63}, "sites": [["Ba", "4e", 0, 0.0688, 0.25], ["Hf", "8f", 0.1879, 0.3439, 0.0978], ["F", "4e", 0, 0.2984, 0.25], ["F", "4e", 0, 0.7983, 0.25], ["F", "8f", 0.1117, 0.3597, 0.5625], ["F", "8f", 0.1492, 0.2071, 0.0698], ["F", "8f", 0.1943, 0.0563, -0.0003], ["F", "8f", 0.2401, 0.4319, 0.2667]], "relaxed_in": "r²SCAN", "starting_structure": "a guess, made by putting other elements into another crystal's structure, and relaxing or resizing it with learned potentials"}, "ground_state": {"method": "r²SCAN", "program": "our DFT code", "energy_above_hull_meV_per_atom": 12, "magnetic_order": "none"}, "notes_on_the_results": {"notes": ["The highest energy at which Ba 5p holds most of the states is −8.06 eV, and the next band begins 3.85 eV above that."]}, "run_times": {"this_property": ["Our DFT code, r²SCAN single point with density of states, 2 runs (26 atoms, 75 k-points, 700-point k-mesh for the density of states): 77 s each on 16 vCPUs (AMD EPYC).", "Of these, the runs added for the analysis of the shells (methods run: r²SCAN) used 21 vCPU-minutes.", "Of these, the runs added for the analysis of the band edges (methods run: r²SCAN) used 21 vCPU-minutes.", "A calculation may also rest on runs that weren't added for it."]}}